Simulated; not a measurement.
{"property": "how strain changes a point defect's energies", "host": "α-quartz", "formula": "SiO2", "defect": "Ga on a site of Si paired with an interstitial H", "symbol": "Ga_Si–H_i", "method": "Plane-wave PAW DFT, in a supercell of 144 sites with one k-point away from Γ, Gaussian smearing of 0.01 eV and no symmetry, at 0 K and without vibrations, dispersion or spin–orbit coupling. Each charge starts from its own lowest site, structure and spin, which a search of many sites, rebonded shapes and random moves had found in r²SCAN and HSE06, without strain and with an older build. HSE06 relaxed the atoms to 0.005 eV/Å without strain, and to 0.01 at each strain of the series. DD-r²SCAN, r²SCAN and HSEsol each moved the atoms again, without strain. Each method has its own lattice and elastic constants, and its cutoff's middle is 510 eV in HSE06, 570 eV in DD-r²SCAN, 570 eV in r²SCAN and 570 eV in HSEsol. DD-r²SCAN is a dielectric-dependent global hybrid on r²SCAN, whose 41.7% of exact exchange is the inverse of r²SCAN's optical permittivity. G₀W₀ gives only the slope of the host's gap, on r²SCAN's orbitals and lattice and among 4×4×2 k-points, and warned that its gap or screening isn't converged. Each relaxed cell was searched for lower electronic states, with an open shell's net spin held. A strained one starts from the unstrained structure and magnetic order, so another form may come lower under strain. Dipoles come from the stress less the perfect supercell's, averaged over the defect's own symmetry. Charged formation energies have Kumagai and Oba's correction, with r²SCAN's static permittivity and its slope in the strain. Their dipoles take the band edge's own slope, in place of the program's estimated offset.", "known_error": "Against measurements, and as a share of their mean size, HSE06 missed the volumes of 12 dopants in Si, Ge, GaAs and diamond by 20% on average, the pressure shifts of 16 levels in Si, Ge, GaAs and InP by 19%, and the traceless dipoles of 6 defects in Si and diamond by 26%, with every clear sign right. Most of those levels' shifts are largely the band's own. No other host was checked, and so no oxide or nitride.", "definitions": "Strain and stress are positive in tension. The conventional cell's a lies along x and its b in the plane of x and y, and tensors are listed as xx, yy, zz, yz, xz and xy. The elastic dipole is minus the formation energy's slope in the strain, with the atoms' chemical potentials fixed. The relaxation volume is that energy's slope in the pressure, where 1 Å³ is 6.24 meV/GPa. It's the crystal's change of volume at a fixed number of sites. An atom's listed neighbours are only its nearest, and may leave out bonds that are over about a tenth longer. A charged defect's values depend on where its electrons go, and have the Fermi level tied to the valence band's top unless they name the conduction band. Where a strain splits either edge, dipoles and slopes take its mean, while the series takes the highest valence state and the lowest conduction one. Under biaxial strain the crystal is a film on the named plane with a free face, and under uniaxial stress a bar along the named direction with free sides, both by linear elasticity. Planes or directions that are alike in HSE06 are listed apart where another method tells them apart. They may be alike only by chance. Otherwise that method's state has less symmetry, or a slight distortion was averaged away in HSE06, and then which of them is singled out is arbitrary. Slopes are for the printed orientation under each equivalent plane or direction. The series takes at each sign the one that lowers the energy most, as if the defect could turn. Each charge is oriented and turned by itself, so the difference of two charges' printed slopes needn't be a level's. The values hold only for the printed form and its copies under the host's symmetry. Any form on an unlike site or along an unlike bond wasn't strained, though it can lie close in energy and have slopes of the other sign.", "notes": ["In this host relaxation volumes, and the slopes that follow from them, can depend on the supercell's size. In r²SCAN a larger supercell changed 5 of 14 tested states' relaxation volumes in this host by 12 to 26%.", "A charged state's volume from the pressure series' energies is rough in this host. A level that involves a strongly relaxed state can depend on the cell. ", "At the charge -2: In the search this pair lay above its separated parts at every Fermi level, so it isn't bound, and would last only while they can't move.", "All the methods share a supercell and k-point that needn't have the host's symmetry. Where an unpaired electron has nearly equal orbitals to choose from, that can pick one or turn the dipole.", "r²SCAN has no value for the charge +1, since its spin was shared out differently."], "host_crystal": {"space_group": "P3_221", "a_b_c_Å": {"HSE06": [4.982, 4.982, 5.467], "DD-r²SCAN": [4.904, 4.904, 5.392], "r²SCAN": [4.919, 4.919, 5.416], "HSEsol": [4.932, 4.932, 5.418]}, "volume_per_atom_Å3": {"HSE06": 13.06, "DD-r²SCAN": 12.48, "r²SCAN": 12.61, "HSEsol": 12.68}, "bulk_modulus_GPa": {"HSE06": 32, "DD-r²SCAN": 36, "r²SCAN": 38, "HSEsol": 31}, "elastic_constants_in_HSE06_GPa": {"C11": 87, "C12": -3, "C13": 7, "C14": 20, "C24": -20, "C33": 94, "C44": 55, "C56": 20, "C66": 45}, "band_gap_eV": {"HSE06": 7.7, "DD-r²SCAN": 10.63, "r²SCAN": 6.61, "HSEsol": 7.73}, "gap_under_pressure_meV_per_GPa": {"HSE06": 105.0, "DD-r²SCAN": 129.0, "r²SCAN": 93.1, "HSEsol": 104.0, "G₀W₀": 77.2}, "dipole_to_add_per_unit_charge_for_the_conduction_band_in_HSE06_eV": [3.5, 3.5, 3.0, 0.0, 0.0, 0.0]}, "states": [{"charge": 1, "net_spin_μB": 1, "structure_in_HSE06": {"point_group_within_0.04_Å": "1", "in_words": "One Ga has 2 O at 1.74 Å and 2 O at 1.91 to 1.93 Å, and lies 0.18 Å from a site of Si, which in the perfect crystal has 4 neighbours at a mean 1.61 Å. One H lies between the sites, with 1 O at 0.98 Å. The host's other largest moves are O by 0.41 Å and O by 0.35 Å. The largest moments, in μB, are 0.75 on O.", "nearest_atoms_Å": ["Ga 0.53 0.95 -0.62", "H -0.58 -0.90 0.56", "O -0.60 0.07 0.68", "O 0.76 -0.36 -1.74", "O -0.13 2.51 -1.00", "O 2.18 1.24 0.30"]}, "Bader_charges_and_volumes_in_HSE06": "Ga +2.06 e and 9.0 Å³; H +0.67 e and 1.9 Å³; the perfect host's O -1.68 e and 18.2 Å³; the perfect host's Si +3.35 e and 2.7 Å³", "elastic_dipole_eV": {"HSE06": [2.9, 1.3, 1.0, -1.9, -2.0, -2.1], "DD-r²SCAN": [3.1, 0.9, 1.5, -1.7, -2.0, -1.7], "HSEsol": [2.8, 0.5, 0.7, -2.0, -2.1, -1.8]}, "relaxation_volume_Å3": {"HSE06": 9.0, "DD-r²SCAN": 8.3, "HSEsol": 7.2}, "relaxation_volume_with_the_Fermi_level_at_the_conduction_band_Å3": {"HSE06": 25.8, "DD-r²SCAN": 29.0, "HSEsol": 23.9}, "slopes_of_the_formation_energy": {"meV_per_%_of_biaxial_strain": {"(0 0 1)": {"HSE06": -41, "DD-r²SCAN": -37, "HSEsol": -33}}, "meV_per_%_of_strain_under_uniaxial_stress": {"[1 0 0]": {"HSE06": -35, "DD-r²SCAN": -35, "HSEsol": -36}, "[1 1 0]": {"HSE06": 1, "DD-r²SCAN": 3, "HSEsol": 6}, "[0 1 0]": {"HSE06": -24, "DD-r²SCAN": -16, "HSEsol": -14}}}}, {"charge": 0, "net_spin_μB": 0, "structure_in_HSE06": {"point_group_within_0.1_Å": "1", "in_words": "One Ga has 3 O at 1.76 to 1.78 Å and 1 O at 2.00 Å, and lies 0.20 Å from a site of Si, which in the perfect crystal has 4 neighbours at a mean 1.61 Å. One H lies between the sites, with 1 O at 0.97 Å. The host's other largest moves are O by 0.38 Å and O by 0.33 Å.", "nearest_atoms_Å": ["Ga 0.61 0.94 -0.56", "H -0.67 -0.90 0.50", "O -0.68 0.06 0.68", "O 2.12 1.22 0.32", "O 0.58 -0.38 -1.75", "O -0.23 2.44 -0.99"]}, "Bader_charges_and_volumes_in_HSE06": "Ga +2.06 e and 8.8 Å³; H +0.66 e and 2.0 Å³", "elastic_dipole_eV": {"HSE06": [4.4, 1.1, 1.2, -0.3, 0.2, -1.1], "DD-r²SCAN": [4.6, 1.3, 1.4, -0.3, 0.3, -1.2], "r²SCAN": [4.5, 1.2, 1.6, -0.2, 0.4, -1.1], "HSEsol": [4.1, 0.7, 1.1, -0.3, 0.2, -1.0]}, "relaxation_volume_Å3": {"HSE06": 11.5, "DD-r²SCAN": 11.1, "r²SCAN": 10.5, "HSEsol": 10.5}, "slopes_of_the_formation_energy": {"meV_per_%_of_biaxial_strain": {"(0 0 1)": {"HSE06": -53, "DD-r²SCAN": -56, "r²SCAN": -53, "HSEsol": -47}}, "meV_per_%_of_strain_under_uniaxial_stress": {"[1 0 0]": {"HSE06": -44, "DD-r²SCAN": -44, "r²SCAN": -42, "HSEsol": -41}, "[1 1 0]": {"HSE06": -6, "DD-r²SCAN": -1, "r²SCAN": 0, "HSEsol": -1}, "[0 1 0]": {"HSE06": -26, "DD-r²SCAN": -26, "r²SCAN": -25, "HSEsol": -20}}}}, {"charge": -2, "net_spin_μB": 0, "structure_in_HSE06": {"point_group_within_0.1_Å": "1", "in_words": "One Ga has 4 O at 1.80 to 1.84 Å, and lies on a site of Si, which in the perfect crystal has 4 neighbours at a mean 1.61 Å. One H lies between the sites, with 1 Si at 1.54 Å. One O has 1 Si at 1.65 Å and 1 Ga at 1.80 Å, and lies 0.65 Å from a site of O, which in the perfect crystal has 2 neighbours at a mean 1.61 Å. The host's other largest moves are O by 0.35 Å and O by 0.32 Å.", "nearest_atoms_Å": ["Ga -0.86 -0.07 -0.83", "O 0.91 0.01 -0.52", "H -0.16 0.10 1.47", "Si 1.30 -0.23 1.06", "O -2.15 -0.79 0.25", "O -1.53 1.55 -1.34", "O -0.95 -1.23 -2.25"]}, "Bader_charges_and_volumes_in_HSE06": "Ga +2.04 e and 8.4 Å³; H -0.72 e and 9.3 Å³; O -1.51 e and 17.1 Å³", "elastic_dipole_eV": {"HSE06": [4.5, 6.0, 2.5, -0.1, 1.4, 1.6], "DD-r²SCAN": [5.4, 6.1, 2.8, -0.2, 1.8, 1.9], "r²SCAN": [5.5, 5.8, 2.6, -0.1, 1.7, 1.9], "HSEsol": [4.5, 5.5, 2.0, -0.2, 1.5, 1.8]}, "relaxation_volume_Å3": {"HSE06": 22.4, "DD-r²SCAN": 21.9, "r²SCAN": 20.2, "HSEsol": 21.5}, "relaxation_volume_with_the_Fermi_level_at_the_conduction_band_Å3": {"HSE06": -11.3, "DD-r²SCAN": -19.4, "r²SCAN": -9.6, "HSEsol": -11.8}, "slopes_of_the_formation_energy": {"meV_per_%_of_biaxial_strain": {"(0 0 1)": {"HSE06": -101, "DD-r²SCAN": -111, "r²SCAN": -106, "HSEsol": -98}}, "meV_per_%_of_strain_under_uniaxial_stress": {"[1 0 0]": {"HSE06": -41, "DD-r²SCAN": -44, "r²SCAN": -43, "HSEsol": -39}, "[1 1 0]": {"HSE06": -62, "DD-r²SCAN": -62, "r²SCAN": -59, "HSEsol": -58}, "[0 1 0]": {"HSE06": -42, "DD-r²SCAN": -36, "r²SCAN": -31, "HSEsol": -33}}}}], "levels": [{"transition": "(+1/0)", "above_the_valence_band_eV": {"HSE06": 0.21, "DD-r²SCAN": 1.93, "HSEsol": 0.18}, "growth_of_its_distance_from_the_valence_band_meV_per_GPa": {"HSE06": 16, "DD-r²SCAN": 18, "HSEsol": 20}, "growth_of_its_distance_from_the_conduction_band_meV_per_GPa": {"HSE06": 89, "DD-r²SCAN": 111, "HSEsol": 84}}, {"transition": "(0/-2)", "above_the_valence_band_eV": {"HSE06": 6.49, "DD-r²SCAN": 8.36, "r²SCAN": 5.58, "HSEsol": 6.55}, "growth_of_its_distance_from_the_valence_band_meV_per_GPa": {"HSE06": 34, "DD-r²SCAN": 34, "r²SCAN": 30, "HSEsol": 34}, "growth_of_its_distance_from_the_conduction_band_meV_per_GPa": {"HSE06": 71, "DD-r²SCAN": 95, "r²SCAN": 63, "HSEsol": 70}}], "agreement_of_the_methods": "Each of the defect's volumes and slopes has 3 to 4 methods. Of the 19 that aren't close to zero, they agree on every sign, and their range is a median 17% of the largest size. They agree on the order of the charges' volumes.", "series_in_HSE06": {"hydrostatic_pressure": {"volume_change_%": [-1.5, 0.0, 1.5], "pressure_GPa": [0.52, 0.0, -0.45], "band_gap_eV": [7.754, 7.702, 7.649], "charge_+1": {"change_in_formation_energy_meV": [27, 0, -23], "the_same_at_the_conduction_band_meV": [79, 0, -76], "mean_distance_from_Ga_to_its_4_nearest_O_Å": [1.83, 1.831, 1.832], "mean_distance_from_H_to_its_1_nearest_O_Å": [0.979, 0.978, 0.977]}, "charge_0": {"change_in_formation_energy_meV": [35, 0, -33], "mean_distance_from_Ga_to_its_3_nearest_O_Å": [1.768, 1.769, 1.769], "mean_distance_from_H_to_its_1_nearest_O_Å": [0.973, 0.973, 0.972]}, "charge_-2": {"change_in_formation_energy_meV": [70, 0, -74], "mean_distance_from_Ga_to_its_4_nearest_O_Å": [1.824, 1.823, 1.823], "mean_distance_from_H_to_its_1_nearest_Si_Å": [1.542, 1.543, 1.544]}, "(+1/0)_above_the_valence_band_eV": [0.219, 0.211, 0.201], "(0/-2)_above_the_valence_band_eV": [6.507, 6.468]}, "biaxial_strain_on_(0 0 1)": {"strain_%": [-2.0, -1.0, 0.0, 1.0, 2.0], "stress_GPa": [-1.82, -0.88, 0.0, 0.78, 1.53], "volume_change_per_unit_strain": 1.85, "band_gap_eV": [7.834, 7.768, 7.702, 7.633, 7.55], "rise_of_the_valence_top_beyond_its_mean_slope_meV": [-1, -1, 0, 4, 21], "charge_+1": {"change_in_formation_energy_meV": [65, 36, 0, -42, -81], "the_same_at_the_conduction_band_meV": [197, 102, 0, -111, -233], "mean_distance_from_Ga_to_its_4_nearest_O_Å": [1.831, 1.832, 1.831, 1.83, 1.829], "mean_distance_from_H_to_its_1_nearest_O_Å": [0.981, 0.98, 0.978, 0.977, 0.975]}, "charge_0": {"change_in_formation_energy_meV": [102, 52, 0, -52, -104], "mean_distance_from_Ga_to_its_3_nearest_O_Å": [1.767, 1.768, 1.769, 1.77, 1.771], "mean_distance_from_H_to_its_1_nearest_O_Å": [0.975, 0.974, 0.973, 0.972, 0.971]}, "charge_-2": {"change_in_formation_energy_meV": [205, 103, 0, -110, -250], "mean_distance_from_Ga_to_its_4_nearest_O_Å": [1.821, 1.822, 1.823, 1.824, 1.824], "mean_distance_from_H_to_its_1_nearest_Si_Å": [1.533, 1.538, 1.543, 1.548, 1.549]}, "(+1/0)_above_the_valence_band_eV": [0.248, 0.227, 0.211, 0.201, 0.188]}, "uniaxial_stress_along_[1 0 0]_unless_another_is_named": {"strain_%": [-1.0, 0.0, 1.0], "stress_GPa": [-0.8, 0.0, 0.8], "volume_change_per_unit_strain": 0.89, "band_gap_eV": [7.733, 7.702, 7.657], "rise_of_the_valence_top_beyond_its_mean_slope_meV": [0, 0, 13], "charge_+1": {"direction": ["[1 1 0]", null, "[1 0 0]"], "change_in_formation_energy_meV": [-2, 0, -23], "the_same_at_the_conduction_band_meV": [29, 0, -68], "mean_distance_from_Ga_to_its_4_nearest_O_Å": [1.831, 1.831, 1.831], "mean_distance_from_H_to_its_1_nearest_O_Å": [0.979, 0.978, 0.979]}, "charge_0": {"direction": ["[1 1 0]", null, "[1 0 0]"], "change_in_formation_energy_meV": [4, 0, -44], "mean_distance_from_Ga_to_its_3_nearest_O_Å": [1.769, 1.769, 1.769], "mean_distance_from_H_to_its_1_nearest_O_Å": [0.974, 0.973, 0.973]}, "charge_-2": {"direction": ["[1 0 0]", null, "[1 1 0]"], "change_in_formation_energy_meV": [44, 0, -93], "mean_distance_from_Ga_to_its_4_nearest_O_Å": [1.822, 1.823, 1.823], "mean_distance_from_H_to_its_1_nearest_Si_Å": [1.539, 1.543, 1.544]}, "(+1/0)_above_the_valence_band_eV": [0.217, 0.211, 0.19]}}, "run_times": ["HSE06 relaxation and search for lower states of the perfect supercell, in the DFT code (144 atoms): 24 s on one H200.", "HSE06 relaxation and search for lower states, in the DFT code, 3 runs (145 atoms): 25 to 44 s each on one H100.", "HSE06 relaxations and searches for lower states under strain of the perfect supercell, in the DFT code, 2 runs (144 atoms): 36 to 37 s each on one H100.", "HSE06 relaxations and searches for lower states under strain of the perfect supercell, in the DFT code, 2 runs (144 atoms): 39 to 68 s each on one H200.", "HSE06 relaxations and searches for lower states under strain, in the DFT code, 3 runs (145 atoms): 167 to 196 s each on one H100.", "DD-r²SCAN relaxation and search for lower states of the perfect supercell, in the DFT code (144 atoms): 47 s on one H200.", "DD-r²SCAN relaxation and search for lower states, in the DFT code, 3 runs (145 atoms): 50 to 60 s each on one H100.", "r²SCAN relaxation and search for lower states of the perfect supercell, in the DFT code (144 atoms): 97 s on 8 vCPUs (AMD EPYC).", "r²SCAN relaxation and search for lower states, in the DFT code, 3 runs (145 atoms): 121 to 366 s each on 8 vCPUs (AMD EPYC 9755).", "HSEsol relaxation and search for lower states of the perfect supercell, in the DFT code (144 atoms): 46 s on one H200.", "HSEsol relaxation and search for lower states, in the DFT code, 3 runs (145 atoms): 50 to 53 s each on one H100."]}